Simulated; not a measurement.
{"formula": "Ba2SrB6O12", "space_group": "R-3c", "property": "effective masses", "method": {"name": "r²SCAN without spin–orbit coupling or phonons, as the bare bands' conductivity masses, averaged over each edge's carriers at 300 K", "program": "The DFT code and BoltzTraP2 26.3.1", "known_error": "In our tests against HSE06 with spin–orbit coupling, r²SCAN's mean masses were 8% off for the electrons of 12 semiconductors and 13% off for the holes of nine, which were mostly too light."}, "notes": ["A carrier's mass is the harmonic mean over directions.", "The distance to the next band is the least at one k-point, among the states within 0.1 eV of the edge.", "Values are capped at 50 mₑ. A heavier mass is only rough, and the interpolation's noise can make it far too light.", "Coordinates of k are in the reciprocal axes of the conventional cell.", "The remaining notes are on the crystal's structure and ground state.", "The gap in r²SCAN is typically 20 to 30% too narrow, by our tests."], "values": {"electron_mass_mₑ": 0.57, "electron_masses_by_direction_mₑ": {"in the ab plane": 0.7, "along c": 0.42}, "electron_density_of_states_mass_mₑ": 0.58, "effective_density_of_conduction_states_at_300_K_per_cm3": 1.1e+19, "conduction_bottom_at": "Γ", "distance_to_the_next_conduction_band_eV": 1.01, "hole_mass_mₑ": 3.0, "hole_masses_by_direction_mₑ": {"in the ab plane": 2.0, "along c": "over 50"}, "hole_density_of_states_mass_mₑ": 8.8, "effective_density_of_valence_states_at_300_K_per_cm3": 6.6e+20, "valence_top_at": "near k = (0.32, 0.33, 0.81)", "distance_to_the_next_valence_band_eV": 0.0}, "structure": {"cell": {"a": 7.206, "c": 37.129}, "sites": [["Ba", "12c", 0, 0, 0.148], ["Sr", "6a", 0, 0, 0.25], ["B", "36f", 0.0398, 0.2146, 0.4599], ["O", "36f", 0.0063, 0.2612, 0.7954], ["O", "36f", 0.0381, 0.2077, 0.5412]], "relaxed_in": "r²SCAN", "starting_structure": "a guess, made by putting other elements into another crystal's structure, and relaxing or resizing it with learned potentials"}, "ground_state": {"method": "r²SCAN", "program": "dft", "energy_above_hull_meV_per_atom": 2, "magnetic_order": "none"}, "notes_on_the_results": {"notes": ["Holes, whose edge lies at a point near k = (0.32, 0.33, 0.81): 2.03 mₑ in the ab plane and 59 along c, with a harmonic mean of 3.00. Their density-of-states mass, with all bands and valleys, is 8.82 mₑ. At the edge's own wavevector, the next band lies 0.01 eV lower. Among the states within 0.1 eV of the edge, that vertical distance falls to zero."]}, "run_times": {"this_property": ["r²SCAN single point with band energies, 5 runs (42 atoms, 25 k-points): from 11 s (bands at 16 k-points) to 87 s (bands at 320 k-points) on 16 vCPUs (AMD EPYC), summing to 4.0 min.", "r²SCAN single point with band energies (42 atoms, 25 k-points, bands at 1 k-point): 14 s on 4 vCPUs (AMD EPYC).", "BoltzTraP2, band interpolation and Boltzmann transport (42 atoms, 7 bands, 244 irreducible k-points): 3 s on 4 vCPUs (AMD EPYC).", "Together these used 66 vCPU-minutes."]}}